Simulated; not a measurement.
{"subject": "Segregation of H to the Σ13 (510)[001] symmetric tilt boundary of W (bcc)", "series": ["Guests at the Σ13 (510)[001] symmetric tilt boundary of W (bcc), in which the guest changes", "H at the grain boundaries of W (bcc), in which the boundary changes", "H at the Σ13 (510)[001] symmetric tilt boundary of bcc metals, in which the host changes"], "method": "Plane-wave PAW r²SCAN, at a cutoff of 510 eV, with no spin–orbit coupling, zero-point energy or entropy. The periodic cell has 126 sites and one guest for every 0.77 nm² of the boundary, 9.4 Å from its images. Its size is fixed, and its second boundary, whose atoms are held, is 13.3 Å away. The learned potential PET-MAD proposed forms at the boundary from 62 starts. r²SCAN relaxed 8 of those forms, mostly the likeliest to be lowest. The perfect crystal, in a cell of 128 sites, was searched likewise. The starts had the guest both on sites and in holes, and an atom that it replaces goes to the perfect crystal. A guest beside a vacancy wasn't tried, and a large one may lie lower there. Relaxations ran to 0.015 eV/Å, looser than the program's default, on 6 k-points with a Gaussian smearing of 0.25 eV. Each energy is a single point on 30 k-points, at a smearing of 0.15 eV, with a search for lower electronic states, extrapolated to no smearing. In those the program solves a few k-points and interpolates to the rest, which isn't its default, and the search's trials take a coarser mesh. The other cells' meshes are about as dense. The other methods are such single points on r²SCAN's lowest structures, scaled to their own volume of W: PBEsol (480 eV, lengths × 0.9952) and RPBE (480 eV, lengths × 1.0091). Neighbours are an element's atoms up to 1.25 times as far as its nearest. A segregation energy is a form's energy less that of the guest's lowest form in the perfect crystal, so a negative one means that the boundary binds it. Whether the guest would dissolve or precipitate isn't tested.", "known_errors": "In our tests on 14 cases in metals, twice the area moved the lowest segregation energy by 0.04 eV on average (6% of the mean size, and at most 0.20 eV), and the change in the work of separation by 0.05 eV on average (5% of the mean size, and at most 0.39 eV). Harder searches on other potentials found a form over 0.05 eV lower, in the bulk or at the boundary, in none of 40 random cases, and on the faces in 1 of 40.", "lab_check": "This sort missed its lab check, of segregation energies in metals. Differences between guests' enthalpies in one metal were off by 0.43 eV, or 139% of their measured size. The median of three of our higher-energy boundaries stood for a polycrystal. Ours is the lowest site's energy at 0 K, while a measurement is made hot, and averages over many sites.", "clean_boundary": {"method": "r²SCAN", "crystal": "bcc", "sigma": 13, "disorientation_deg": 22.62, "energy_J_m2": 2.472, "excess_volume_A": 0.27, "work_of_separation_J_m2": 5.96, "roomiest_hole_radius_A": 2.35, "roomiest_hole_radius_in_the_bulk_A": 1.77, "repeat_in_coincidence_cells": 1, "found_by": "A search of 2,259 trials on interatomic potentials, ranked by the learned PET-MAD, varied the grains' slide, the boundary's number of atoms and its repeat, at the crystal's composition. r²SCAN relaxed the lowest candidates, and this is the lowest of those that ended soundly, or the simplest that ties with it."}, "in_the_perfect_crystal": [{"form": "interstitial", "r²SCAN": {"nearest_site_of_the_clean_cell_A": 1.77, "guest_to_neighbours_A": {"W": [1.83, 1.83, 1.83, 1.83]}, "guest_Voronoi_volume_A3": 8.8, "largest_move_of_the_host_A": 0.06, "guest_Bader_charge_e": -0.59}}], "at_the_boundary": [{"form": "interstitial, 0.3 Å from the plane", "such_places_per_nm2": 3.91, "r²SCAN": {"nearest_site_of_the_clean_cell_A": 1.94, "guest_to_neighbours_A": {"W": [1.94, 1.94, 2.02]}, "guest_Voronoi_volume_A3": 11.4, "largest_move_of_the_host_A": 0.04, "guest_Bader_charge_e": -0.47, "segregation_energy_eV": -1.24}}, {"form": "interstitial, on the plane", "such_places_per_nm2": 7.81, "r²SCAN": {"nearest_site_of_the_clean_cell_A": 1.91, "guest_to_neighbours_A": {"W": [1.91, 1.93, 1.94]}, "guest_Voronoi_volume_A3": 11.7, "largest_move_of_the_host_A": 0.04, "guest_Bader_charge_e": -0.45, "segregation_energy_eV": -1.13}}, {"form": "interstitial, 0.8 Å from the plane", "such_places_per_nm2": 7.81, "r²SCAN": {"nearest_site_of_the_clean_cell_A": 1.79, "guest_to_neighbours_A": {"W": [1.9, 1.92, 1.93, 2.05]}, "guest_Voronoi_volume_A3": 11.5, "largest_move_of_the_host_A": 0.18, "guest_Bader_charge_e": -0.6, "segregation_energy_eV": -1.01}}, {"form": "interstitial, on the plane", "such_places_per_nm2": 3.91, "r²SCAN": {"nearest_site_of_the_clean_cell_A": 1.94, "guest_to_neighbours_A": {"W": [1.95, 2.06, 2.07, 2.07, 2.08]}, "guest_Voronoi_volume_A3": 10.4, "largest_move_of_the_host_A": 0.03, "guest_Bader_charge_e": -0.41, "segregation_energy_eV": -0.95}}, {"form": "interstitial, 1.1 Å from the plane", "such_places_per_nm2": 7.81, "r²SCAN": {"nearest_site_of_the_clean_cell_A": 1.67, "guest_to_neighbours_A": {"W": [1.89, 1.9, 1.97, 1.97]}, "guest_Voronoi_volume_A3": 11.8, "largest_move_of_the_host_A": 0.26, "guest_Bader_charge_e": -0.57, "segregation_energy_eV": -0.93}}, {"form": "off its site, 0.9 Å from the plane, with one W site left empty 1.5 Å away", "such_places_per_nm2": 7.81, "r²SCAN": {"site_without_the_guest": {"neighbours": "10 W at a mean 2.80 Å", "Voronoi_volume_A3": 16.4}, "guest_off_that_site_A": 1.5, "guest_to_neighbours_A": {"W": [1.94, 2.06, 2.06, 2.28]}, "guest_Voronoi_volume_A3": 14.7, "largest_move_of_the_host_A": 0.32, "guest_Bader_charge_e": -0.54, "segregation_energy_eV": 0.27}}], "lowest_form": {"segregation_energy_eV": {"r²SCAN": -1.24, "PBEsol": -1.28, "RPBE": -1.19}, "agreement": "The methods agree on the sign. In r²SCAN, PBEsol and RPBE the boundary binds the guest. They span 0.09 eV, or 7% of the largest."}, "cohesion": {"method": "The cell is parted at the weakest cut that was found for the clean boundary (others may be as weak) by 13 Å of vacuum, with a dipole correction, and relaxed. The change in the work of separation is the guest's energy on the faces less that in its lowest form at the boundary (Rice and Wang's measure), so a positive one strengthens it and a negative one embrittles it. This is ideal brittle parting, with no plasticity, and it matters only as far as the guest gathers there. r²SCAN relaxed 5 of the potential's forms on the faces.", "lab_check": "This sort passed its lab check, of the sign of a guest's effect on cohesion in metals. Most of those measurements are loose, and the size of the change is unchecked.", "doubts": ["Some of these results are doubtful; see the notes after them."], "with_the_guest_in_its_lowest_form_on_or_just_under_either_face": {"form": "added, 0.8 Å beyond the outermost plane of a face", "r²SCAN": {"guest_to_neighbours_A": {"W": [1.89, 1.89]}, "largest_move_of_the_host_A": 0.25, "guest_Bader_charge_e": -0.5, "change_in_work_function_eV": 0.02, "segregation_energy_eV": -1.87}, "change_in_work_of_separation_eV_per_guest": {"r²SCAN": -0.63, "PBEsol": -0.51, "RPBE": -0.63}, "at_this_coverage": {"r²SCAN": {"J_m2": -0.13, "percent_of_the_clean_work": -2.2}}, "agreement": "The methods agree on the sign. In r²SCAN, PBEsol and RPBE it lowers the work of separation of the boundary. They span 0.12 eV, or 19% of the largest."}, "with_the_guest_left_where_that_cut_finds_it": "the same form", "notes_on_the_results": {"doubts": ["The host's moves on the faces count from a stored cell, which moves by up to 0.3 Å with no guest."]}}, "structure": {"about": "The lowest form at the boundary, relaxed in r²SCAN, in Å, from the guest outwards. The boundary is normal to z.", "cell": [[4.753, 8.079, 0.0], [-4.753, 8.079, 0.0], [0.0, 0.0, 26.636]], "atoms": "H 0.00 0.00 0.00; W 1.60 -1.07 0.27; W -1.60 -1.07 0.27; W 0.00 0.08 -2.01; W 0.01 0.09 2.55; W 1.59 1.95 -1.02; W -1.60 1.95 -1.02; W -1.58 1.95 1.56; W 1.59 1.95 1.56; W 0.00 -2.92 -1.38; W 0.00 -2.91 1.90; W 3.17 0.07 -1.99; W -3.17 0.08 -1.99; W 0.00 3.77 0.27; W 1.59 -1.72 -3.24; W -1.59 -1.72 -3.24; W -3.16 0.07 2.52; W 3.18 0.07 2.52; W 0.00 3.27 -2.74; W -1.58 -1.72 3.78; W 1.59 -1.72 3.78; W -1.59 1.36 -3.95; W 1.59 1.36 -3.95; W -1.58 -4.29 0.27; W 1.58 -4.29 0.27; W 0.00 3.27 3.28; W -1.58 1.37 4.49; W 1.59 1.37 4.49; W 0.00 -0.49 -5.14; W -1.58 5.16 -1.36; W 1.58 5.16 -1.36; W 0.00 -0.49 5.67; W -1.58 5.16 1.90; W 1.59 5.16 1.90; W 1.58 -4.81 -2.74; W -1.59 -4.81 -2.74; W 0.00 -3.58 -4.54; W -1.58 -4.81 3.27; W 1.59 -4.81 3.27; W -3.17 -0.49 -5.13; W 3.17 -0.49 -5.13; W 0.00 -3.57 5.07; W 0.00 -6.13 -1.02; W 0.01 -6.13 1.55; W 0.00 2.63 -5.78; W -3.16 -0.49 5.67; W 3.17 -0.49 5.67; W 1.58 4.50 -4.53; W -1.59 4.50 -4.53; W 0.00 2.63 6.32; W -1.58 4.50 5.07; W 1.59 4.50 5.07; W 0.00 6.99 0.27; W -1.58 -2.34 -6.39; W 1.58 -2.34 -6.39; W -3.17 2.63 -5.78; W 3.17 2.63 -5.78; W 0.00 6.36 -3.24; W 1.58 0.76 -7.01; W -1.58 0.76 -7.01; W 0.00 6.36 3.78; W -1.58 -2.34 6.93; W 1.59 -2.34 6.93; W -3.17 2.63 6.32; W 3.17 2.63 6.32; W -1.58 0.76 7.55; W 1.59 0.76 7.55; W 0.00 -6.72 -3.95; W 0.00 -6.72 4.48; W 0.00 -1.11 -8.26; W 0.00 5.74 -6.39; W 1.58 3.88 -7.66; W -1.59 3.88 -7.66; W 0.00 -4.20 -7.66; W 0.00 -1.11 8.79; W -3.17 -1.11 -8.26; W 3.17 -1.11 -8.26; W 0.00 5.74 6.93; W 0.00 2.03 -8.84; W -1.58 3.88 8.19; W 1.59 3.88 8.19; W 0.00 -4.20 8.19; W -3.17 -1.11 8.79; W 3.17 -1.11 8.79; W 0.00 2.03 9.38; W -3.17 2.03 -8.84; W 3.17 2.03 -8.84; W -3.17 2.03 9.38; W 3.17 2.03 9.38; W -1.58 -2.96 -9.54; W 1.59 -2.96 -9.54; W 0.00 -7.32 -7.01; W -1.58 0.12 -10.05; W 1.59 0.12 -10.05; W 0.00 -7.32 7.54; W -1.58 -2.96 10.08; W 1.59 -2.96 10.08; W -1.58 0.12 10.59; W 1.59 0.12 10.59; W 0.00 5.11 -9.54; W 0.00 5.12 10.08; W -1.58 3.32 -10.80; W 1.58 3.32 -10.80; W 0.00 -1.77 -11.42; W 0.00 -4.76 -10.80; W 0.00 1.45 -11.77; W 1.58 3.32 11.34; W -1.58 3.32 11.34; W -3.17 -1.77 -11.42; W 3.17 -1.77 -11.42; W 0.00 -1.77 11.96; W -3.17 1.45 -11.77; W 3.17 1.45 -11.77; W 0.00 -4.76 11.34; W 0.00 1.45 12.30; W -3.17 -1.77 11.96; W 3.17 -1.77 11.96; W -3.17 1.45 12.30; W 3.17 1.45 12.30; W 0.00 -7.96 -10.05; W -1.58 -0.38 -13.05; W 1.59 -0.38 -13.05; W 0.00 -7.96 10.59; W -1.58 -3.59 -13.05; W 1.59 -3.59 -13.05; W 0.00 4.49 -13.05; W 0.00 7.70 -13.05"}, "run_times": ["relaxations with the learned potential PET-MAD, which propose the guest's sites, 4 runs (126 to 128 atoms): 93 to 200 s each on 16 vCPUs (AMD EPYC, Intel Xeon).", "r²SCAN relaxation, 13 runs (126 to 129 atoms): 126 to 1,280 s each on 8 vCPUs (AMD EPYC, AMD EPYC 9755, Intel Xeon).", "r²SCAN single point, with a search for lower electronic states, in the DFT code, 9 runs (126 to 129 atoms): 486 to 1,433 s each on 16 vCPUs (AMD EPYC, AMD EPYC 9755, Intel Xeon).", "PBEsol stresses of the perfect crystal, for its lattice, in the DFT code (1 atoms): 4 s on 16 vCPUs (AMD EPYC).", "PBEsol single point, with a search for lower electronic states, in the DFT code, 5 runs (126 to 129 atoms): 15 to 47 s each on one H100.", "PBEsol single point, with a search for lower electronic states, in the DFT code (128 atoms): 142 s on 16 vCPUs (Intel Xeon).", "RPBE stresses of the perfect crystal, for its lattice, in the DFT code (1 atoms): 5 s on 16 vCPUs (AMD EPYC).", "RPBE single point, with a search for lower electronic states, in the DFT code, 6 runs (126 to 129 atoms): 15 to 47 s each on one H100.", "r²SCAN relaxation, 5 runs (125 to 127 atoms): 22 to 43 s each on one H100.", "r²SCAN relaxation, 3 runs (126 to 127 atoms): 381 to 1,357 s each on 16 vCPUs (AMD EPYC, Intel Xeon Platinum 8488C).", "r²SCAN single point, with a search for lower electronic states, in the DFT code, 3 runs (126 to 127 atoms): 86 to 98 s each on one H100."]}